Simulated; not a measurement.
{"film": "amorphous In–Si oxide (In:Si = 14:1)", "defect": "an oxygen vacancy", "series": "Oxygen vacancies in amorphous In–Si oxide (In:Si = 14:1), from site to site", "method": "Plane-wave PAW DFT in our DFT code, at the one k-point (¼, ¼, ¼) and at the film's own fixed lattice. r²SCAN found the structures, with the middle of a smooth cutoff at 330 eV in the searches and then at 540 eV. HSE06, DD-PBE0 and HISS are single points at those structures, at 510 eV. DD-PBE0 has 1/ε∞ = 0.252 of exact exchange, by the film's calculated ε∞, and HISS is a double range-separated hybrid. An even number of electrons was relaxed without spin, and then tested for a lower magnetic state in r²SCAN, but in the hybrids only at saddles with a narrow gap. \"HSE06, relaxed\" is no single point, but has each structure converged again in HSE06. At each charge DFT relaxed starting structures about the site, and for a full shell that stayed there a learned potential proposed more. The lowest form at the site was taken, which needn't be the lowest in the cell. Where hops were searched, it then settled, step by step, into any lower minimum that it reaches with its electrons kept, either over less than 0.2 eV or, if that minimum is no hop away, by a way no higher than its lowest hop. Values are for the settled form unless they say otherwise. A vacancy lies at that O site of the perfect film which is left over when all O are matched to those by the least movement, so it can move while trapped electrons stay on some of the same metals. An ionised one often settles at another site, and its main level then includes that move. Annealing, which wasn't done, would let an ionised one find lower sites and the glass close up further about it, and so raise its levels. Where no other start held two electrons, some moved metals or an O by 1 to 3 Å to make room for them, and how fast such a form arises is unknown. A hop moves an O or H by over 1.5 Å to another site, or changes what an H is bonded to. It keeps any trapped electrons at every minimum and saddle on its way, and in r²SCAN has a barrier back of at least 0.15 eV. Its barrier is r²SCAN's highest saddle over the start, with no zero-point energy or correction for images. Where it has several, those within 0.1 eV of that one were tested too, and some lower ones, as where its prefactor is large. Its rate adds the waiting time over any of them that lengthens the wait by a quarter or more in some method. An untested one may still be the slowest. A rate is along that one way, and counts no time in any minimum but the start. A hop's end may fall further. A single hop may be undone, so these aren't the activation energies of diffusion. Climbing-image nudged elastic bands (NEBs) ran towards the likeliest neighbouring minima. A saddle was sought at each hump, and any that converged was relaxed down both sides, until saddles, or NEBs with no hump, joined the two ends, or a few rounds had run. The lowest hops found are given, with each sort of end in turn. Rates are from harmonic transition-state theory with quantum modes and no thermal expansion, times Skodje and Truhlar's tunnelling factor for a parabolic barrier. A prefactor is one saddle's rate divided by exp(−barrier/kT), so it includes the zero-point energy, which the barrier leaves out. Every method's rate has r²SCAN's prefactor, in which any other mode within 15 cm⁻¹ of zero counts as 15. The modes are the whole cell's, at the lower cutoff. Structures and charges are r²SCAN's. A metal counts as bonded to O and to H within 2.65 and 2.45 Å for In and 2.15 and 1.95 Å for Si. A bond to O is broken or made if it passes that by 0.15 Å on both sides. Coordinates are in Å from the O, the vacant site, the H or the middle of two H.", "film's_making": "The film is modelled by 6 cubic and periodic cells of 152 atoms, with no surface and no hydrogen of their own. They're fully oxidised (In at +3, Si at +4), so no cation dopes them, and they have no carriers. A learned potential cooled each from a melt, at 30 K/ps from 1,900 to 700 K, at no pressure. Its cations began mixed at random, and cells so small can't show whether they would separate. 1 more of this film's cells was dropped for beginning to crystallise. r²SCAN relaxed the cells to zero pressure, though a cube keeps a shear stress, mostly of 1 to 2 GPa, and aged them: it put a vacancy (neutral, and +2) or a proton at each O, or a hydride beside each metal atom, relaxed, undid that and relaxed again, and kept forms that were over 0.04 eV lower with no O–O or metal–metal bond. A wider search can still find lower ones. A sputtered or ALD film isn't made so, and its structure may differ.", "known_errors": "A random sample of defects was repeated, across some tens of amorphous oxides of In or Sn with various other cations. At the same structures, 55 r²SCAN barriers differed in VASP by 0.04 eV (root mean square; 5% of their mean). Against the RPA at the same structures, 227 barriers differed by 14% of their mean in r²SCAN, 8% in HSE06, 7% in DD-PBE0 and 18% in HISS (root mean squares). On average r²SCAN's were 7% lower, and HISS's 7% higher. The following tests are of the same methods in amorphous In–Ga–Zn oxides, and not in this film. At 34 sites r²SCAN's search was repeated with twice the effort and another seed. Of their 50 lowest barriers, 37 stayed within 0.05 eV. The rest moved by a median of 24%, and three several-fold, mostly as the defect began in another form. At the full cutoff and with opposite finite differences, 12 hops' r²SCAN prefactors moved by 0.08 of a decade (root mean square; 20%), but the harmonic approximation itself wasn't tested. Converged again in cells eight times as large, in r²SCAN at the lower cutoff, 61 barriers moved by 0.10 eV (root mean square; 12% of their mean), and most where the defect rearranges the film widely. Nine more had saddles whose filled level lay over r²SCAN's conduction edge or within 0.3 eV of it, and at least four of those ionised. Even with their electrons kept at the defect, the nine fell by 25% on average (17% in HSE06 at those structures), and two by over 75%. ", "lab_check": "Nothing that this method gives for defects in this film has been checked against measurements. Against six measured amorphous oxides with Sn or Mg, HSE06's gaps were on average 31% too narrow, and HISS's and DD-PBE0's 12 and 15% off (root mean squares). What follows is of the same method in oxides of In, Ga and Zn alone. We found no measured barrier or rate that is known to be this defect's, so these values are unchecked. Models of films' anneals and transistors' drift that were built on like calculations have missed their tests against measurements.", "cell": {"atoms": "In56 Si4 O92", "side_Å": 12.67, "film's_density_g/cm³": 6.66}, "site": "cell 5, site 119 (In3), an O that was chosen at random, apart from its cell's others", "charges": [{"charge": "+2", "start": {"vacant_O_site_in_the_perfect_film,_which_isn't_the_chosen_one": {"its_metals_(and_how_many_O_each_has)": "In at 2.12 Å (5 O), In at 2.25 Å (5 O), In at 2.27 Å (6 O), In at 2.28 Å (5 O)", "Bader_charge_e": -1.29, "electron's_potential_energy_over_the_mean_at_O_eV": 0.34}}, "search": "21 relaxations at neighbouring places, 41 NEBs and 31 saddles", "hops": [{"hop": "the vacancy moves", "saddles_on_the_way": 1, "at_the_highest": "a rearrangement on the way", "film's_change": {"furthest_move": "O by 1.84 Å", "move_over_0.5_Å": "5 O and 5 In", "bonds_broken": "5 In–O", "bonds_made": "6 In–O"}, "saddle": {"its_unstable_mode_moves_most": "O", "moving_O's_metals": "In at 2.05 Å (6 O), In at 2.08 Å (6 O), In at 2.21 Å (5 O)", "atoms_within_3.5_Å_of_the_moving_O_xyz": "O 0.00 0.00 0.00; In -0.04 1.74 -1.08; In -0.80 -0.24 1.90; In 1.05 -1.93 -0.22; O 0.35 -2.02 1.80; O 2.68 -0.71 -0.81; O -0.34 -2.46 -1.63; In -1.41 -0.90 -2.50; O -0.22 0.66 -2.94; O -2.72 -0.92 1.43; In 3.06 0.80 0.58; O 2.17 2.28 -0.73; O -2.38 2.05 -0.78; O -0.39 3.38 0.33", "imaginary_wavenumber_cm⁻¹": 46}, "end": {"metals_about_the_emptied_site": "In3"}, "end_over_the_start_eV": {"r²SCAN": 1.11, "HSE06": 1.26, "DD-PBE0": 1.27, "HISS": 1.48, "HSE06, relaxed": 1.19}, "barrier_eV": {"r²SCAN": 1.28, "HSE06": 1.34, "DD-PBE0": 1.35, "HISS": 1.47}, "barrier's_range_across_methods": {"eV": 0.18, "percent_of_their_mean": 13}, "zero-point_change_eV": -0.05, "rates": {"100 °C": {"prefactor_THz": 1200.0, "log10_of_the_rate_per_second": {"r²SCAN": -2.3, "HSE06": -3.0, "DD-PBE0": -3.1, "HISS": -4.7}, "range_in_decades": 2.5}, "250 °C": {"prefactor_THz": 1100.0, "log10_of_the_rate_per_second": {"r²SCAN": 2.7, "HSE06": 2.1, "DD-PBE0": 2.1, "HISS": 0.9}, "range_in_decades": 1.8}, "400 °C": {"prefactor_THz": 1100.0, "log10_of_the_rate_per_second": {"r²SCAN": 5.4, "HSE06": 5.0, "DD-PBE0": 4.9, "HISS": 4.1}, "range_in_decades": 1.4}}, "notes": ["At the saddle, a run in relaxed HSE06 failed.", "In HISS there is little or no barrier back, so the end wouldn't last.", "Its prefactor is unusually large, as the modes are much softer at the saddle. The harmonic rate may be too high."]}, {"hop": "the vacancy moves", "saddles_on_the_way": 2, "film's_change": {"furthest_move": "O by 1.82 Å", "move_over_0.5_Å": "3 O and 1 Si", "bonds_broken": "3 In–O", "bonds_made": "5 In–O"}, "saddle": {"its_unstable_mode_moves_most": "O", "moving_O's_metals": "Si at 1.62 Å (4 O), In at 2.15 Å (5 O)", "atoms_within_3.5_Å_of_the_moving_O_xyz": "O 0.00 0.00 0.00; Si 0.52 1.30 0.80; In -0.52 -1.93 0.79; O 0.76 0.79 2.34; O 1.92 1.78 0.06; O -1.67 -0.45 -2.02; In -2.62 0.50 -0.31; O -0.44 2.61 0.71; O -2.42 -1.18 1.02; In 2.98 0.01 -0.73; O -0.14 -2.95 -1.01; In 0.04 -1.88 -2.76; O 2.31 -1.62 -1.91; O 0.47 2.46 -2.35; In -0.76 1.11 -3.18; O 1.24 -2.87 1.46", "imaginary_wavenumber_cm⁻¹": 130}, "end": {"metals_about_the_emptied_site": "In2Si"}, "end_over_the_start_eV": {"r²SCAN": 1.0, "HSE06": 0.96, "DD-PBE0": 0.97, "HISS": 0.99, "HSE06, relaxed": 1.0}, "barrier_eV": {"r²SCAN": 1.47, "HSE06": 1.48, "DD-PBE0": 1.49, "HISS": 1.54, "HSE06, relaxed": 1.51}, "barrier's_range_across_methods": {"eV": 0.07, "percent_of_their_mean": 5}, "zero-point_change_eV": 0.0, "rates": {"100 °C": {"prefactor_THz": 7.3, "log10_of_the_rate_per_second": {"r²SCAN": -7.0, "HSE06": -7.2, "DD-PBE0": -7.2, "HISS": -8.0, "HSE06, relaxed": -7.5}, "range_in_decades": 0.9}, "250 °C": {"prefactor_THz": 8.0, "log10_of_the_rate_per_second": {"r²SCAN": -1.3, "HSE06": -1.4, "DD-PBE0": -1.4, "HISS": -2.0, "HSE06, relaxed": -1.7}, "range_in_decades": 0.7}, "400 °C": {"prefactor_THz": 8.3, "log10_of_the_rate_per_second": {"r²SCAN": 1.9, "HSE06": 1.8, "DD-PBE0": 1.8, "HISS": 1.4, "HSE06, relaxed": 1.6}, "range_in_decades": 0.5}}}, {"hop": "the vacancy moves", "saddles_on_the_way": 2, "film's_change": {"furthest_move": "O by 2.87 Å", "move_over_0.5_Å": "4 O", "bonds_broken": "3 In–O", "bonds_made": "4 In–O"}, "saddle": {"its_unstable_mode_moves_most": "O", "moving_O's_metals": "In at 1.94 Å (5 O), In at 1.97 Å (5 O)", "atoms_within_3.5_Å_of_the_moving_O_xyz": "O 0.00 0.00 0.00; In -1.81 0.31 0.65; In 1.87 0.56 0.26; O -2.44 -1.81 0.29; O 1.82 2.30 -1.01; O -0.04 -3.08 0.63; O -1.54 2.34 1.48; In 0.09 2.52 -1.96; O 1.86 2.07 1.70; O 2.99 -0.24 -1.33; O 0.07 -1.93 -2.69; Si -1.46 -2.72 1.25; O -1.42 1.33 -2.87; In 0.16 2.08 2.80", "imaginary_wavenumber_cm⁻¹": 128}, "end": {"metals_about_the_emptied_site": "In3"}, "end_over_the_start_eV": {"r²SCAN": 0.89, "HSE06": 0.76, "DD-PBE0": 0.76, "HISS": 0.64, "HSE06, relaxed": 0.81}, "barrier_eV": {"r²SCAN": 1.87, "HSE06": 1.72, "DD-PBE0": 1.73, "HISS": 1.64, "HSE06, relaxed": 1.75}, "barrier's_range_across_methods": {"eV": 0.23, "percent_of_their_mean": 13}, "zero-point_change_eV": 0.03, "other_saddles_that_slow_it": [{"over_r²SCAN's_highest_eV": {"r²SCAN": -0.13, "HSE06": -0.03, "DD-PBE0": -0.03, "HISS": 0.07}, "imaginary_wavenumber_cm⁻¹": 56, "zero-point_change_eV": 0.01, "prefactor_THz": {"100 °C": 11.0, "250 °C": 12.0, "400 °C": 13.0}}], "rates": {"100 °C": {"prefactor_THz": 5.9, "log10_of_the_rate_per_second": {"r²SCAN": -12.5, "HSE06": -10.6, "DD-PBE0": -10.6, "HISS": -10.1, "HSE06, relaxed": -10.9}, "range_in_decades": 2.4}, "250 °C": {"prefactor_THz": 7.5, "log10_of_the_rate_per_second": {"r²SCAN": -5.1, "HSE06": -3.8, "DD-PBE0": -3.9, "HISS": -3.5, "HSE06, relaxed": -4.1}, "range_in_decades": 1.7}, "400 °C": {"prefactor_THz": 8.4, "log10_of_the_rate_per_second": {"r²SCAN": -1.1, "HSE06": -0.1, "DD-PBE0": -0.1, "HISS": 0.2, "HSE06, relaxed": -0.3}, "range_in_decades": 1.3}}, "notes": ["Its rates count the other saddle given too, while the barrier and the prefactor beside them are those of r²SCAN's highest alone. A height over it is from single points at both saddles, as the search left them, with spin tested only at a narrow gap. Relaxed HSE06 takes HSE06's."]}]}, {"charge": "0", "start": {"vacant_O_site_in_the_perfect_film": {"its_metals_(and_how_many_O_each_has)": "In at 2.00 Å (6 O), In at 2.12 Å (6 O), In at 2.12 Å (6 O)", "Bader_charge_e": -1.23, "electron's_potential_energy_over_the_mean_at_O_eV": 0.53}, "trapped_electrons": {"of_the_highest_filled_level": "In with 5 O has 20% (and gains 0.55 e), In with 5 O has 10% (and gains 0.29 e)", "closest_of_those_metals": "In–In at 3.03 Å, against 3.19 in the perfect film"}}, "search": "12 relaxations at neighbouring places, 12 NEBs and 9 saddles", "ionising": "It can give electrons to the conduction band. In r²SCAN the lowest such way found has its top 0.00 eV over the start. That is only an upper bound, and has no rate, since the band lies well over its true edge at this k-point. That way is lower than any hop that was found at this charge, so in r²SCAN it would probably ionise first.", "hops": [{"hop": "the vacancy moves", "saddles_on_the_way": 2, "film's_change": {"furthest_move": "O by 3.59 Å", "move_over_0.5_Å": "3 O", "bonds_broken": "5 In–O", "bonds_made": "2 In–O and 1 Si–O"}, "saddle": {"its_unstable_mode_moves_most": "O", "moving_O's_metals": "In at 2.03 Å (5 O), In at 2.18 Å (5 O), In at 2.35 Å (5 O), In at 2.43 Å (3 O)", "atoms_within_3.5_Å_of_the_moving_O_xyz": "O 0.00 0.00 0.00; In -1.18 -1.52 0.67; In 1.97 -0.91 -0.05; In -1.57 1.74 0.10; In -0.44 0.44 -2.35; O 1.58 -0.22 -2.02; O -0.07 2.14 1.52; O 0.45 -2.67 -0.38; O 1.90 2.37 -0.86; O -2.28 -0.51 2.14", "imaginary_wavenumber_cm⁻¹": 86}, "end": {"trapped_electrons": {"of_the_highest_filled_level": "In with 4 O has 17% (and gains 0.60 e), In with 5 O has 15% (and gains 0.47 e)", "closest_of_those_metals": "In–In at 3.08 Å, against 3.58 in the perfect film"}, "metals_about_the_emptied_site": "In4"}, "end_over_the_start_eV": {"r²SCAN": 0.87, "HSE06": 0.73, "DD-PBE0": 0.71, "HISS": 0.64, "HSE06, relaxed": 0.72}, "barrier_eV": {"r²SCAN": 2.41, "HSE06": 2.24, "DD-PBE0": 2.24, "HISS": 2.25, "HSE06, relaxed": 2.31}, "barrier's_range_across_methods": {"eV": 0.17, "percent_of_their_mean": 7}, "zero-point_change_eV": 0.02, "rates": {"100 °C": {"prefactor_THz": 1.9, "log10_of_the_rate_per_second": {"DD-PBE0": -18.0, "HISS": -18.1, "HSE06, relaxed": -18.9}, "range_in_decades": 0.9}, "250 °C": {"prefactor_THz": 2.3, "log10_of_the_rate_per_second": {"DD-PBE0": -9.2, "HISS": -9.3, "HSE06, relaxed": -9.9}, "range_in_decades": 0.7}, "400 °C": {"prefactor_THz": 2.5, "log10_of_the_rate_per_second": {"DD-PBE0": -4.4, "HISS": -4.5, "HSE06, relaxed": -4.9}, "range_in_decades": 0.5}}, "notes": ["At the saddle, in r²SCAN, the highest filled level lies over the conduction edge or within 0.3 eV of it, so in a larger cell the band may take its electrons."]}], "notes": ["The search went on past any minimum in which its electrons stayed on the same two metals, or in the same lone pair of a Sn, Sb or Ge, and counted that as its own site.", "At the start, in r²SCAN and HSE06, the highest filled level lies over the conduction edge or within 0.3 eV of it, so in a larger cell the band may take its electrons."]}], "note_on_the_runs": "A run of rough relaxations has up to four, with the time of all and the steps of the longest.", "run_times": ["rough r²SCAN relaxations of a search, in our DFT code, 9 runs (151 atoms): 422 to 1,178 s each on 4 vCPUs (AMD EPYC, Intel Xeon).", "rough r²SCAN bands, with their saddles and descents, in our DFT code, 53 runs (151 atoms): 153 to 5,354 s each on 4 vCPUs (AMD EPYC, Intel Xeon).", "r²SCAN saddle search and single point, in our DFT code, 4 runs (151 atoms): 171 to 437 s each on 8 vCPUs (AMD EPYC, Intel Xeon).", "single points in HSE06, DD-PBE0, HISS, with the search for lower states, in our DFT code, 7 runs (151 atoms): 549 to 1,340 s each on 16 vCPUs (AMD EPYC, Intel Xeon).", "r²SCAN relaxation and single point, in our DFT code, 5 runs (151 atoms): 144 to 385 s each on 8 vCPUs (AMD EPYC, Intel Xeon).", "HSE06 relaxation and single point, in our DFT code, 4 runs (151 atoms): 390 to 577 s each on 16 vCPUs (AMD EPYC).", "the whole cell's rough r²SCAN force constants, by finite differences, in our DFT code, 7 runs (151 atoms): 133 to 179 s each on one H100.", "HSE06 saddle search and single point, in our DFT code, 3 runs (151 atoms): 1,000 to 1,222 s each on 16 vCPUs (AMD EPYC, Intel Xeon).", "single points in HSE06, DD-PBE0, HISS, with the search for lower states, in our DFT code (151 atoms): 1,321 s on 32 vCPUs (AMD EPYC).", "single points in r²SCAN, HSE06, DD-PBE0, HISS, with the search for lower states, in our DFT code, 2 runs (151 atoms): 37 to 43 s each on one H100."]}